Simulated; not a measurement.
{"series": "Diffusion of the host's own atoms along grain boundaries of Ag (fcc)", "what_changes": "the boundary", "about": "These values are gathered from the members' own records, and the series may have further members that aren't given here. A pair of members is compared in the methods that have both. The methods disagree on it if two put it in opposite orders, each by more than any stated margin, and it's otherwise too close to tell if one is within that margin. Signs are counted likewise. A percentage is null where the mean size is within the margin. Agreement between methods doesn't show that they're right.", "quantities": [{"quantity": "activation energy in the easiest direction, in eV", "methods_and_checks": ["r²SCAN forms and saddles in the DFT code, from a learned potential's search, with the other methods as single points on those structures, scaled to their own lattices. They're at 0 K, with one defect in a small periodic cell. Each activation energy counts from the lowest state in its own cell, so a boundary that binds the mover can have a higher one than the crystal and still carry more. H, B, C, N and O were made to travel only as interstitials. This sort missed its lab check, of activation energies in metals. Differences between guests in one metal were off by 0.41 eV, or 148% of their measured size. Differences between metals' self-diffusion were off by 0.50 eV, or 54% of their measured size. Most guests' measurements are of the triple product, which includes segregation, and were compared with the route's top over the guest in the perfect crystal. The median of three of our higher-energy boundaries stood for a polycrystal. Each was taken in its easiest direction, though a real polycrystal needs the harder ones too."], "members": [{"member": "Σ11 (113)[1-10] symmetric tilt boundary", "note": "For the Ag interstitial, at the boundary: in this narrow cell it can travel through its periodic image, by a closed row of displaced atoms or by leaving a part of itself behind, which is no lone defect's route. Such forms, and the hops whose proposed paths do so, were set aside. ", "r²SCAN": 0.96, "PBEsol": 1.12, "RPBE": 0.75}, {"member": "Σ9 (221)[1-10] symmetric tilt boundary", "r²SCAN": 0.71, "PBEsol": 0.8, "RPBE": 0.58}, {"member": "Σ5 (310)[001] symmetric tilt boundary", "r²SCAN": 0.46, "PBEsol": 0.55, "RPBE": 0.44}, {"member": "Σ17 (410)[001] symmetric tilt boundary", "r²SCAN": 0.2, "PBEsol": 0.26, "RPBE": 0.22}, {"member": "Σ5 (210)[001] symmetric tilt boundary", "r²SCAN": 0.53, "PBEsol": 0.64, "RPBE": 0.46}], "agreement": {"margin": 0.05, "all methods": {"on_each_member's_sign": {"agree": 5, "disagree": 0}, "on_each_pair's_order": {"agree": 9, "disagree": 0, "too_close_to_tell": 1}}, "PBEsol against r²SCAN": {"on_each_member's_sign": {"agree": 5, "disagree": 0}, "on_each_pair's_order": {"agree": 10, "disagree": 0}, "mean_difference": 0.102, "mean_absolute_difference_as_percent_of_the_mean_size": 17.8, "mean_absolute_difference_in_changes_between_members_as_percent_of_their_mean_size": 12.4}, "RPBE against r²SCAN": {"on_each_member's_sign": {"agree": 5, "disagree": 0}, "on_each_pair's_order": {"agree": 9, "disagree": 0, "too_close_to_tell": 1}, "mean_difference": -0.082, "mean_absolute_difference_as_percent_of_the_mean_size": 15.7, "mean_absolute_difference_in_changes_between_members_as_percent_of_their_mean_size": 32.2}}}, {"quantity": "activation energy in the easiest direction less the perfect crystal's, in eV", "methods_and_checks": ["r²SCAN forms and saddles in the DFT code, from a learned potential's search, with the other methods as single points on those structures, scaled to their own lattices. They're at 0 K, with one defect in a small periodic cell. Each activation energy counts from the lowest state in its own cell, so a boundary that binds the mover can have a higher one than the crystal and still carry more. H, B, C, N and O were made to travel only as interstitials. This sort missed its lab check, of activation energies in metals. Differences between guests in one metal were off by 0.41 eV, or 148% of their measured size. Differences between metals' self-diffusion were off by 0.50 eV, or 54% of their measured size. Most guests' measurements are of the triple product, which includes segregation, and were compared with the route's top over the guest in the perfect crystal. The median of three of our higher-energy boundaries stood for a polycrystal. Each was taken in its easiest direction, though a real polycrystal needs the harder ones too."], "members": [{"member": "Σ11 (113)[1-10] symmetric tilt boundary", "note": "For the Ag interstitial, at the boundary: in this narrow cell it can travel through its periodic image, by a closed row of displaced atoms or by leaving a part of itself behind, which is no lone defect's route. Such forms, and the hops whose proposed paths do so, were set aside. ", "r²SCAN": -0.48, "PBEsol": -0.6, "RPBE": -0.43}, {"member": "Σ9 (221)[1-10] symmetric tilt boundary", "r²SCAN": -0.74, "PBEsol": -0.92, "RPBE": -0.6}, {"member": "Σ5 (310)[001] symmetric tilt boundary", "r²SCAN": -0.99, "PBEsol": -1.17, "RPBE": -0.75}, {"member": "Σ17 (410)[001] symmetric tilt boundary", "r²SCAN": -1.24, "PBEsol": -1.45, "RPBE": -0.96}, {"member": "Σ5 (210)[001] symmetric tilt boundary", "r²SCAN": -0.91, "PBEsol": -1.08, "RPBE": -0.73}], "agreement": {"margin": 0.05, "all methods": {"on_each_member's_sign": {"agree": 5, "disagree": 0}, "on_each_pair's_order": {"agree": 9, "disagree": 0, "too_close_to_tell": 1}}, "PBEsol against r²SCAN": {"on_each_member's_sign": {"agree": 5, "disagree": 0}, "on_each_pair's_order": {"agree": 10, "disagree": 0}, "mean_difference": -0.172, "mean_absolute_difference_as_percent_of_the_mean_size": 19.7, "mean_absolute_difference_in_changes_between_members_as_percent_of_their_mean_size": 10.7}, "RPBE against r²SCAN": {"on_each_member's_sign": {"agree": 5, "disagree": 0}, "on_each_pair's_order": {"agree": 9, "disagree": 0, "too_close_to_tell": 1}, "mean_difference": 0.178, "mean_absolute_difference_as_percent_of_the_mean_size": 20.4, "mean_absolute_difference_in_changes_between_members_as_percent_of_their_mean_size": 31.6}}}]}